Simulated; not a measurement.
{"property": "nucleation of a metal on a surface: a small cluster, flat against heaped", "metal": "Nb", "atoms": 3, "substrate": "Cu(100)", "series": ["Nb clusters on Cu(100), by the number of atoms", "Clusters of 3 atoms on Cu(100), by the metal", "Clusters of 3 Nb atoms, by the substrate"], "slab": "The slab was cut from the bulk crystal, and its lowest 32 atoms are held. Its cell has 80 atoms.", "method": "Plane-wave PAW DFT, with a dipole correction, a 3×3 k-mesh and 0.15 eV of Gaussian smearing, from which the energies are extrapolated to none. r²SCAN+rVV10 (cutoff 450 eV) chose the structures. RPBE (420 eV) and PBEsol (420 eV) relaxed those again wherever they give a value, with no wider search. Each of these has its own lattice constant. In the DFT code each final energy had a search for lower electronic states with collinear spins, which doesn't try every magnetic order. There is no spin–orbit, zero-point or thermal term, and no vibrations were calculated. The free atom is in each method's lowest state, which needn't be the real atom's.", "search": "The learned potentials PET-MAD-S v1.6.0 and PET-OMat-S v1.0.0 (with D3) relaxed 200 random, grown and altered starts, and any that split or came within 4.3 Å of its periodic image was dropped. r²SCAN+rVV10 at 450 eV on a 2×2 k-mesh shifted off Γ began to relax 3 of their low structures, and went on with 2, of which 2 had the full settings. A potential also chose some of the relaxations' steps, but every structure here ends on DFT's own forces (at most 0.06 eV/Å, or 0.08 in the other relaxed methods).", "definitions": "A cluster is heaped if an atom sits on top of others, or stands over 1.2 Å above one and clearly further from the slab, so an upright one counts. Any other is called flat, and can be tilted, puckered or even three-dimensional. Either may be a saddle. One under which a bond of the slab has parted counts apart, as reacted. Reactions, alloying and defects weren't searched for. But for their difference, the energies are of the lower of flat and heaped, and a positive binding is a gain.", "known_errors": "This method missed our own marks against measurements. In r²SCAN+rVV10, dimers' binding on metals had a median error of 47% (0.09 eV; always guessing the measured median gives 34%), too strong in 6 of 14, with the right sign in 10 of 11 changes over 0.1 eV. Lone atoms' binding, nearly all on metals, had a median error of 26% (0.53 eV; always guessing the measured median gives 15%), too strong in 21 of 26, with the right sign in 48 of 62 changes over 0.1 eV. Whether the flat cluster of six is the lower gave the observed wetting in 50 of 59 pairs, and wrongly said 'wets' in 9 and 'does not wet' in 0, while guessing that metals alone are wetted gets 50. No nitride, silica or passivated face was among these. A search of twice the effort from another seed, on 25 random pairs of this sort, ended over 0.1 eV lower for 8 of 129 structures and as much higher for 1 (by at most 1.2 eV, or 11% of that one's binding against free atoms). It found 6 forms that the first hadn't, and missed 3. With a denser mesh (and a metal one layer thicker) or a wider sheet, the binding per atom of 12 clusters of four against free atoms moved by at most 0.09 eV (2%). Heaped less flat moved by at most 0.11 eV (10% of its mean size), but for one case whose new search missed the lowest heap, by 2.0 eV.", "doubts": ["Some of these results are doubtful; see the notes after them."], "energies_eV": {"heaped less flat, for the whole cluster (positive if flat is lower)": {"r²SCAN+rVV10": 2.03, "RPBE": 1.75, "PBEsol": 2.0}, "binding per atom, against lone adatoms": {"r²SCAN+rVV10": 1.38, "RPBE": 1.53, "PBEsol": 1.62}, "binding of the last atom, against a lone adatom": {"r²SCAN+rVV10": 1.86, "RPBE": 2.02, "PBEsol": 2.12}, "energy per atom over the bulk metal": {"r²SCAN+rVV10": 1.65, "RPBE": 1.63, "PBEsol": 1.69}, "binding per atom, against free atoms": {"r²SCAN+rVV10": 5.11, "RPBE": 4.76, "PBEsol": 6.01}}, "agreement_on_the_sign": {"heaped less flat, for the whole cluster (positive if flat is lower)": "all 3 methods agree", "binding per atom, against lone adatoms": "all 3 methods agree"}, "structures_in_r²SCAN+rVV10": {"surface_cell_ang": [[10.07, 0.0], [0.0, 10.07]], "flat": {"shape": "planar", "raised_atoms": 0, "distances_between_neighbours_ang": [2.42, 2.42, 2.65], "each_atom's_nearest_in_the_slab_ang": ["Cu 2.64, Cu 2.64, Cu 2.64, Cu 2.94", "Cu 2.52, Cu 2.63, Cu 2.72, Cu 2.89", "Cu 2.52, Cu 2.63, Cu 2.72, Cu 2.89"], "heights_over_the_clean_slab's_highest_atom_but_H_ang": [2.0, 1.96, 1.96], "largest_move_of_a_slab_atom_but_H_ang": 0.19, "bader_charge_e": 1.21, "atoms'_Hirshfeld_moments_muB": [0.0, 0.0, 0.0], "moment_of_the_cell_muB": 0.0, "work_function_eV": 3.59, "binding_within_the_cluster_lifted_off_and_frozen_eV": 6.78, "binding_of_that_frozen_cluster_to_the_slab_eV": 8.54, "distance_to_its_periodic_image_ang": 7.7, "atoms_from_its_middle_ang": ["Nb 0.95 -0.95 0.03", "Nb -1.41 -0.46 -0.01", "Nb 0.46 1.41 -0.01"], "nearest_slab_atoms_ang": ["Cu -0.43 0.44 -2.16", "Cu -2.95 0.44 -1.95", "Cu -0.44 2.95 -1.95", "Cu 2.16 -2.16 -1.98", "Cu 2.15 0.41 -1.89", "Cu -0.41 -2.15 -1.89", "Cu -2.90 -2.07 -1.90", "Cu 2.07 2.90 -1.90"]}, "heaped": {"shape": "planar", "raised_atoms": 1, "distances_between_neighbours_ang": [2.21, 2.21, 3.04], "each_atom's_nearest_in_the_slab_ang": ["Cu 3.61", "Cu 2.52, Cu 2.63, Cu 2.66, Cu 2.74", "Cu 2.52, Cu 2.63, Cu 2.66, Cu 2.74"], "heights_over_the_clean_slab's_highest_atom_but_H_ang": [3.51, 1.91, 1.91], "largest_move_of_a_slab_atom_but_H_ang": 0.09, "bader_charge_e": 0.99, "atoms'_Hirshfeld_moments_muB": [0.0, 0.0, 0.0], "moment_of_the_cell_muB": 0.0, "work_function_eV": 3.8, "binding_within_the_cluster_lifted_off_and_frozen_eV": 6.57, "binding_of_that_frozen_cluster_to_the_slab_eV": 6.72, "distance_to_its_periodic_image_ang": 8.2, "atoms_from_its_middle_ang": ["Nb -0.04 0.04 1.06", "Nb 1.10 1.05 -0.53", "Nb -1.05 -1.09 -0.53"], "nearest_slab_atoms_ang": ["Cu 0.05 -0.05 -2.54", "Cu -2.50 0.00 -2.43", "Cu 0.00 2.50 -2.43", "Cu 2.59 -0.08 -2.42", "Cu 0.08 -2.59 -2.42", "Cu -2.44 -2.53 -2.41", "Cu 2.53 2.44 -2.41"]}}, "lone_adatom": {"binding_against_the_free_atom_eV": {"r²SCAN+rVV10": 3.72, "RPBE": 3.22, "PBEsol": 4.4}, "in_r²SCAN+rVV10": {"each_atom's_nearest_in_the_slab_ang": ["Cu 2.52, Cu 2.52, Cu 2.52, Cu 2.52"], "heights_over_the_clean_slab's_highest_atom_but_H_ang": [1.75], "largest_move_of_a_slab_atom_but_H_ang": 0.06, "bader_charge_e": 0.66, "atoms'_Hirshfeld_moments_muB": [2.4], "moment_of_the_cell_muB": 3.0, "work_function_eV": 3.89}}, "free_atom's_unpaired_electrons": {"r²SCAN+rVV10": 5.0, "RPBE": 5.0, "PBEsol": 5.0}, "bulk_metal_cohesive_energy_eV": {"r²SCAN+rVV10": 6.76, "RPBE": 6.39, "PBEsol": 7.7}, "clean_slab_in_r²SCAN+rVV10": {"work_function_eV": 4.6}, "other_runs": "Those of the lone adatom, the clean slab and the other references are in this pair's record of two atoms, and each smaller cluster's in its own.", "notes_on_the_results": {"doubts": ["The program questioned the state or energy of the free atom in PBEsol (fractionally_occupied_shell)."]}, "run_times": ["search for a cluster's structures on the learned potential PET-MAD-S v1.6.0 (83 atoms): 318 s on 8 vCPUs (Intel Xeon).", "search for a cluster's structures on the learned potential PET-OMat-S v1.0.0 (83 atoms): 305 s on 8 vCPUs (Intel Xeon).", "r²SCAN+rVV10 points of a first look at a cluster (first steps chosen on PET-MAD-S v1.6.0, corrected to them), in the DFT code (83 atoms): 18 s on one H100.", "r²SCAN+rVV10 points of a first look at a cluster (first steps chosen on PET-OMat-S v1.0.0, corrected to them), in the DFT code, 2 runs (83 atoms): 17 s each on one H100.", "r²SCAN+rVV10 points that relax a cluster (first steps chosen on PET-OMat-S v1.0.0, corrected to them), in the DFT code (83 atoms): 18 s on one H100.", "r²SCAN+rVV10 points that relax a cluster, with the search for lower states (first steps chosen on PET-MAD-S v1.6.0, corrected to them), in the DFT code (83 atoms): 52 s on one H100.", "r²SCAN+rVV10 points that relax a cluster, with the search for lower states (first steps chosen on PET-OMat-S v1.0.0, corrected to them), in the DFT code (83 atoms): 41 s on one H100.", "RPBE points that relax a cluster, with the search for lower states (first steps chosen on PET-MAD-S v1.6.0, corrected to them), in the DFT code (83 atoms): 37 s on one H100.", "PBEsol points that relax a cluster, with the search for lower states (first steps chosen on PET-MAD-S v1.6.0, corrected to them), in the DFT code (83 atoms): 32 s on one H100.", "r²SCAN+rVV10 single points of a cluster lifted off its slab, with the search for lower states, in the DFT code, 2 runs (3 atoms): 11 to 14 s each on one H100.", "RPBE points that relax a cluster, with the search for lower states (first steps chosen on PET-OMat-S v1.0.0, corrected to them), in the DFT code (83 atoms): 45 s on one H100.", "PBEsol points that relax a cluster, with the search for lower states (first steps chosen on PET-OMat-S v1.0.0, corrected to them), in the DFT code (83 atoms): 68 s on one H100."]}